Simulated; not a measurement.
{"formula": "RbGaAs2O7", "space_group": "P-1", "property": "orbital make-up of the electronic states", "method": {"name": "r²SCAN, with Löwdin's projections of the states", "program": "our DFT code", "known_error": "In our tests on 61 crystals, our DFT code and VASP agreed within 0.05 eV on a centre and 1 point on a share nine times in ten, but another choice of orbitals often changes a share by 10 to 60% of itself, and typically moves a centre by 0.1 eV, or by 0.3 for an early metal's d and 0.7 for a metal's p."}, "notes": ["Our DFT code projects the states on free atoms' orbitals, made orthogonal by Löwdin's method, and our own script averages over energy, so counts and shares are approximate.", "A shell's centre is the mean energy of the middle 80% of its filled states, over all its element's atoms, and its marks are the means around their 10% and 90% points. Its count includes its share of the bonds, so a formally empty shell has one too.", "What a shell has below the lowest energy that is counted, as in the 2s bands of N, O and F, is left out, so its count can be short.", "Energies are from the valence-band top, and states are counted down to −12 eV, or −17 for Rb 4p, Ga 4s and As 4s. A shell may have gaps between its marks, so its centre is a mean and needn't be a level. Weight in a distant band can pull a mark far out, and the centre too.", "The shares of the highest filled and the lowest empty state are means over any states that are degenerate with them. Those within 0.3 eV can differ, since a flatter band nearby can outweigh that state.", "These states are calculated without spin–orbit coupling, which would split Rb 4p.", "The remaining notes are on the crystal's structure and ground state.", "The gap in r²SCAN is typically 20 to 30% too narrow, by our tests."], "caution": "Some of these results are doubtful; see the notes after them.", "values": {"filled_shells": {"Rb 4p": {"electrons_per_atom": 6.0, "centre_eV": -8.15, "lower_mark_eV": -8.5, "upper_mark_eV": -7.7}, "Ga 4s": {"electrons_per_atom": 0.5, "centre_eV": -6.57, "lower_mark_eV": -9.2, "upper_mark_eV": -3.0}, "Ga 4p": {"electrons_per_atom": 0.8, "centre_eV": -4.4, "lower_mark_eV": -7.7, "upper_mark_eV": -1.7}, "As 4s": {"electrons_per_atom": 0.6, "centre_eV": -8.56, "lower_mark_eV": -10.0, "upper_mark_eV": -5.9}, "As 4p": {"electrons_per_atom": 1.2, "centre_eV": -4.56, "lower_mark_eV": -6.9, "upper_mark_eV": -2.1}, "O 2p": {"electrons_per_atom": 5.0, "centre_eV": -2.16, "lower_mark_eV": -6.1, "upper_mark_eV": -0.4}}, "shares_within_0.3_eV_of_the_valence_band_top_percent": {"O 2p": 98, "the rest": 2}, "shares_within_0.3_eV_of_the_conduction_band_bottom_percent": {"As 4s": 22, "O 2p": 21, "Ga 4s": 11, "As 4p": 1, "Ga 4p": 1, "the rest": 44}, "shares_of_the_highest_filled_state_percent": {"O 2p": 99, "the rest": 1}, "shares_of_the_lowest_empty_state_percent": {"As 4s": 21, "O 2p": 19, "Ga 4s": 12, "the rest": 48}}, "structure": {"cell": {"a": 6.347, "b": 6.434, "c": 8.316, "alpha": 96.31, "beta": 103.6, "gamma": 103.48}, "sites": [["Rb", "1a", 0, 0, 0], ["Rb", "1b", 0, 0, 0.5], ["Ga", "2i", 0.3764, 0.6868, 0.2268], ["As", "2i", 0.1761, 0.4698, 0.8123], ["As", "2i", 0.489, 0.2433, 0.3351], ["O", "2i", 0.0879, 0.6826, 0.2744], ["O", "2i", 0.218, 0.6481, 0.9842], ["O", "2i", 0.2298, 0.6255, 0.6551], ["O", "2i", 0.321, 0.3739, 0.2241], ["O", "2i", 0.3318, 0.2918, 0.8222], ["O", "2i", 0.4294, 0.9974, 0.2216], ["O", "2i", 0.4609, 0.2447, 0.529]], "relaxed_in": "r²SCAN", "starting_structure": "a guess, made by putting other elements into another crystal's structure, and relaxing or resizing it with learned potentials"}, "ground_state": {"method": "r²SCAN", "program": "our DFT code", "energy_above_hull_meV_per_atom": 0, "magnetic_order": "none"}, "notes_on_the_results": {"notes": ["The highest energy at which Rb 4p holds most of the states is −7.74 eV, with no empty range between that and the next filled states.", "The rest of the states lies in shells that aren't named, such as most elements' outer s, or in no orbital, as between the atoms. At the conduction-band bottom it is so large that the named shells are a poor description. Most metals' empty p shells aren't projected on, so their neighbours' counts and shares take in part of that weight."]}, "run_times": {"this_property": ["Our DFT code, r²SCAN single point with density of states (22 atoms, 80 k-points, 630-point k-mesh for the density of states): 1.9 min on 16 vCPUs (Intel Xeon)."]}}